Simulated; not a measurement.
{"series": "Adsorption of Cl on monoclinic HfO₂(-111)", "what_changes": "how the surface is ended", "about": "These values are gathered from the members' own records, and the series may have further members that aren't given here. A pair of members is compared in the methods that have both. The methods disagree on it if two put it in opposite orders, each by more than any stated margin, and it's otherwise too close to tell if one is within that margin. Signs are counted likewise. A percentage is null where the mean size is within the margin. Agreement between methods doesn't show that they're right.", "quantities": [{"quantity": "adsorption energy, in eV", "methods_and_checks": ["Plane-wave PAW DFT, with one adsorbate in a periodic slab's cell. A learned potential proposed the poses, r²SCAN+rVV10 relaxed the best, and the other functionals took its lowest structure, which they relaxed again on metals and left as it was elsewhere, so another form may be lower in them. Each value is for the lowest structure found in which the adsorbate stays whole, counted from the clean slab and the free adsorbate, and is negative for binding. A member that reacted in every start, or in effect in its lowest structure, is missing. Reactions weren't searched for and no barrier was calculated, so a member with no remark on a lower product may be only metastable too. Members can also differ in their cell, as each one's coverage shows, and unlike surfaces in their slab's thickness and in how fully they're ended."], "members": [{"member": "bare monoclinic HfO₂(-111)", "note": "0.8 per nm²; Cl bonded to the surface's Hf at 2.53 Å; its class is unchecked against measurements", "r²SCAN+rVV10": -1.74, "rev-vdW-DF2": -1.5, "RPBE-D3": -1.31, "HSE06-D3": -1.58, "ωB97M-V": -1.51}, {"member": "chlorinated monoclinic HfO₂(-111), with 2.3 terminal Cl and 6.9 bridging Cl per nm²", "note": "0.8 per nm²; Cl partly bonded to the surface's Cl at 2.63 Å; its class is unchecked against measurements", "r²SCAN+rVV10": -0.56, "rev-vdW-DF2": -0.66, "RPBE-D3": -0.5, "HSE06-D3": -0.51, "ωB97M-V": -0.32}, {"member": "fluorinated monoclinic HfO₂(-111), with 18.3 F per nm²", "note": "0.8 per nm²; Cl bonded to the surface's Hf at 2.87 Å, with 1 Hf–F bond of the slab opened; counted from a metastable form of the clean slab; its class is unchecked against measurements", "r²SCAN+rVV10": -0.45, "rev-vdW-DF2": -0.4, "RPBE-D3": -0.16, "HSE06-D3": -0.38, "ωB97M-V": -0.26}, {"member": "hydroxylated monoclinic HfO₂(-111), with 2.3 terminal OH and 2.3 bridging OH per nm²", "note": "0.8 per nm²; Cl bonded to the surface's Hf at 2.54 Å, hydrogen-bonded; its class is unchecked against measurements", "r²SCAN+rVV10": -1.39, "rev-vdW-DF2": -1.3, "RPBE-D3": -1.09, "HSE06-D3": -1.21, "ωB97M-V": -0.91}, {"member": "hydroxylated monoclinic HfO₂(-111), with 2.3 terminal OH, 2.3 bridging OH and 2.3 H₂O per nm²", "note": "0.8 per nm²; Cl bonded to the surface's Hf at 2.59 Å, hydrogen-bonded; its class is unchecked against measurements", "r²SCAN+rVV10": -1.41, "rev-vdW-DF2": -1.32, "RPBE-D3": -1.11, "HSE06-D3": -1.25, "ωB97M-V": -0.94}], "agreement": {"margin": 0.05, "all methods": {"on_each_member's_sign": {"agree": 5, "disagree": 0}, "on_each_pair's_order": {"agree": 9, "disagree": 0, "too_close_to_tell": 1}}, "rev-vdW-DF2 against r²SCAN+rVV10": {"on_each_member's_sign": {"agree": 5, "disagree": 0}, "on_each_pair's_order": {"agree": 9, "disagree": 0, "too_close_to_tell": 1}, "mean_difference": 0.074, "mean_absolute_difference_as_percent_of_the_mean_size": 10.3, "mean_absolute_difference_in_changes_between_members_as_percent_of_their_mean_size": 21.0}, "RPBE-D3 against r²SCAN+rVV10": {"on_each_member's_sign": {"agree": 5, "disagree": 0}, "on_each_pair's_order": {"agree": 9, "disagree": 0, "too_close_to_tell": 1}, "mean_difference": 0.276, "mean_absolute_difference_as_percent_of_the_mean_size": 24.9, "mean_absolute_difference_in_changes_between_members_as_percent_of_their_mean_size": 21.9}, "HSE06-D3 against r²SCAN+rVV10": {"on_each_member's_sign": {"agree": 5, "disagree": 0}, "on_each_pair's_order": {"agree": 9, "disagree": 0, "too_close_to_tell": 1}, "mean_difference": 0.124, "mean_absolute_difference_as_percent_of_the_mean_size": 11.2, "mean_absolute_difference_in_changes_between_members_as_percent_of_their_mean_size": 10.2}, "ωB97M-V against r²SCAN+rVV10": {"on_each_member's_sign": {"agree": 5, "disagree": 0}, "on_each_pair's_order": {"agree": 9, "disagree": 0, "too_close_to_tell": 1}, "mean_difference": 0.322, "mean_absolute_difference_as_percent_of_the_mean_size": 29.0, "mean_absolute_difference_in_changes_between_members_as_percent_of_their_mean_size": 23.9}}}]}